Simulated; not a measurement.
{"formula": "TaRu3P2", "space_group": "Pmc2_1", "property": "orbital make-up of the electronic states", "method": {"name": "r²SCAN, with Löwdin's projections of the states", "program": "our DFT code", "known_error": "In our tests on 61 crystals, our DFT code and VASP agreed within 0.05 eV on a centre and 1 point on a share nine times in ten, but another choice of orbitals often changes a share by 10 to 60% of itself, and typically moves a centre by 0.1 eV, or by 0.3 for an early metal's d and 0.7 for a metal's p."}, "notes": ["Our DFT code projects the states on free atoms' orbitals, made orthogonal by Löwdin's method, and our own script averages over energy, so counts and shares are approximate.", "A shell's centre is the mean energy of the middle 80% of its filled states, over all its element's atoms, and its marks are the means around their 10% and 90% points. Its count includes its share of the bonds, so a formally empty shell has one too.", "Energies are from the Fermi level, and states are counted down to −12 eV, or −17 for Ta 5d and P 3p. A shell may have gaps between its marks, so its centre is a mean and needn't be a level. Weight in a distant band can pull a mark far out, and the centre too.", "Densities of states are of both spins, and are converged to about 5%, except beside narrow peaks and in dips. Those at the Fermi level are averaged over about 0.1 eV, so beside a steep edge they take in its tail.", "The rest of the states lies in shells that aren't named, such as most elements' outer s, or in no orbital, as between the atoms. Most metals' empty p shells aren't projected on, so their neighbours' counts and shares take in part of that weight.", "These states are calculated without spin–orbit coupling, which would split Ta 5d."], "values": {"filled_shells": {"Ta 5d": {"electrons_per_atom": 4.0, "centre_eV": -3.43, "lower_mark_eV": -8.0, "upper_mark_eV": -0.7}, "Ru 4d": {"electrons_per_atom": 7.3, "centre_eV": -3.23, "lower_mark_eV": -6.4, "upper_mark_eV": -1.1}, "P 3p": {"electrons_per_atom": 3.4, "centre_eV": -5.92, "lower_mark_eV": -7.7, "upper_mark_eV": -2.5}}, "states_at_the_fermi_level_per_eV_per_atom": 0.54, "mean_states_per_eV_per_atom_in_ranges_from_the_fermi_level": {"−1.5 to 0 eV": 0.63, "−0.3 to 0 eV": 0.5, "0 to 0.3 eV": 0.62, "0 to 1.5 eV": 0.68}, "shares_at_the_fermi_level_percent": {"Ru 4d": 61, "Ta 5d": 25, "P 3p": 8, "the rest": 6}, "states_at_the_fermi_level_per_eV_per_atom_of_its_element": {"Ta 5d": 0.81, "Ru 4d": 0.66, "P 3p": 0.13}}, "structure": {"cell": {"a": 3.784, "b": 6.887, "c": 6.255}, "sites": [["Ta", "2a", 0, 0.0911, 0], ["Ru", "2a", 0, 0.3181, 0.3809], ["Ru", "2b", 0.5, 0.182, 0.6722], ["Ru", "2b", 0.5, 0.4049, 0.0624], ["P", "2a", 0, 0.3794, 0.7486], ["P", "2b", 0.5, 0.1367, 0.296]], "relaxed_in": "r²SCAN", "starting_structure": "a guess, made by putting other elements into another crystal's structure, and relaxing or resizing it with learned potentials"}, "ground_state": {"method": "r²SCAN", "program": "our DFT code", "energy_above_hull_meV_per_atom": 13, "magnetic_order": "none"}, "notes_on_the_results": {"notes": ["Within 1.5 eV of the Fermi level the density of states, per eV and atom and averaged over about 0.1 eV, is highest (1.17) at −1.40 eV. Within 1.5 eV of the Fermi level it is lowest (0.24) at −0.50 eV."]}, "run_times": {"this_property": ["Our DFT code, r²SCAN single point with density of states (12 atoms, 270 k-points, 1,870-point k-mesh for the density of states): 51 s on 16 vCPUs (AMD EPYC)."]}}